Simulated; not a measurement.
{"film": "amorphous InGaZnO₄ (cooled at 3 K/ps)", "defect": "one H in an oxygen vacancy", "series": "Single H atoms in oxygen vacancies in amorphous InGaZnO₄ (cooled at 3 K/ps), from site to site", "method": "Plane-wave PAW DFT in our DFT code, at the one k-point (¼, ¼, ¼) and at the film's own fixed lattice. r²SCAN found the structures, with the middle of a smooth cutoff at 330 eV in the searches and then at 540 eV. HSE06, DD-PBE0 and HISS are single points at those structures, at 510 eV. DD-PBE0 has 1/ε∞ = 0.275 of exact exchange, by the film's calculated ε∞, and HISS is a double range-separated hybrid. An even number of electrons was relaxed without spin, and then tested for a lower magnetic state in r²SCAN, but in the hybrids only at saddles with a narrow gap. \"HSE06, relaxed\" is no single point, but has each structure converged again in HSE06. At each charge DFT relaxed starting structures about the site, and for a full shell that stayed there a learned potential proposed more. The lowest form at the site was taken, which needn't be the lowest in the cell. Where hops were searched, it then settled, step by step, into any lower minimum that it reaches with its electrons kept, either over less than 0.2 eV or, if that minimum is no hop away, by a way no higher than its lowest hop. Values are for the settled form unless they say otherwise. Only forms with the H on metal were searched, and a hydroxyl beside trapped electrons may lie lower. Further electrons count as the defect's if a metal within 4.2 Å of the H has a good share of them, so their trap may be a new bond beside it. Some starts at −1 moved metals or an O by 1 to 3 Å to make room for one, and how fast such a form arises is unknown. The learned potential followed up only the first round of those starts, and only where that gave a new or lower form. A hop moves an O or H by over 1.5 Å to another site, or changes what an H is bonded to. It keeps any trapped electrons at every minimum and saddle on its way, and in r²SCAN has a barrier back of at least 0.15 eV. Its barrier is r²SCAN's highest saddle over the start, with no zero-point energy or correction for images. Where it has several, those within 0.1 eV of that one were tested too, and some lower ones, as where its prefactor is large. Its rate adds the waiting time over any of them that lengthens the wait by a quarter or more in some method. An untested one may still be the slowest. A rate is along that one way, and counts no time in any minimum but the start. A hop's end may fall further. A single hop may be undone, so these aren't the activation energies of diffusion. Climbing-image nudged elastic bands (NEBs) ran towards the likeliest neighbouring minima. A saddle was sought at each hump, and any that converged was relaxed down both sides, until saddles, or NEBs with no hump, joined the two ends, or a few rounds had run. The lowest hops found are given, with each sort of end in turn. Rates are from harmonic transition-state theory with quantum modes and no thermal expansion, times Skodje and Truhlar's tunnelling factor for a parabolic barrier. A prefactor is one saddle's rate divided by exp(−barrier/kT), so it includes the zero-point energy, which the barrier leaves out. Every method's rate has r²SCAN's prefactor, in which any other mode within 15 cm⁻¹ of zero counts as 15. The modes are the whole cell's, at the lower cutoff. Structures and charges are r²SCAN's. In, Ga and Zn count as bonded to O within 2.65, 2.35 and 2.5 Å, and to H within 2.45, 2.2 and 2.25. A bond to O is broken or made if it passes that by 0.15 Å on both sides. Coordinates are in Å from the O, the vacant site, the H or the middle of two H.", "film's_making": "The film is modelled by 8 cubic, periodic and stoichiometric cells of 168 atoms, with no surface and no hydrogen of their own. A learned potential cooled each from a melt, at 3 K/ps from 1,900 to 700 K, at no pressure. r²SCAN relaxed the cells to zero pressure, though a cube keeps a shear stress of about 1 GPa, and aged them: it put a vacancy (neutral, and +2) or a proton at each O, or a hydride beside each metal atom, relaxed, undid that and relaxed again, and kept any form that was over 0.04 eV lower with no O–O or metal–metal bond. A wider search can still find lower ones. A sputtered or ALD film isn't made so, and its structure may differ.", "known_errors": "At 34 sites r²SCAN's search was repeated with twice the effort and another seed. Of their 50 lowest barriers, 37 stayed within 0.05 eV. The rest moved by a median of 24%, and three several-fold, mostly as the defect began in another form. At the full cutoff and with opposite finite differences, 12 hops' r²SCAN prefactors moved by 0.08 of a decade (root mean square; 20%), but the harmonic approximation itself wasn't tested. Converged again in cells eight times as large, in r²SCAN at the lower cutoff, 61 barriers moved by 0.10 eV (root mean square; 12% of their mean), and most where the defect rearranges the film widely. Nine more had saddles whose filled level lay over r²SCAN's conduction edge or within 0.3 eV of it, and at least four of those ionised. Even with their electrons kept at the defect, the nine fell by 25% on average (17% in HSE06 at those structures), and two by over 75%. At the same structures, 31 r²SCAN barriers differed in VASP by 0.05 eV (root mean square; 6%). Against the RPA at the same structures, 36 barriers of defects with H were on average 12% lower in r²SCAN, and 7 to 8% in HSE06 and DD-PBE0, while HISS's scattered by 12%. For 24 of bare vacancies, the root mean square difference was 5% in HSE06 and DD-PBE0, 10% in r²SCAN and 14% in HISS.", "lab_check": "We found no measured barrier or rate that is known to be this defect's, so these values are unchecked. Models of films' anneals and transistors' drift that were built on like calculations have missed their tests against measurements.", "cell": {"atoms": "In24 Ga24 Zn24 O96", "side_Å": 12.95, "film's_density_g/cm³": 5.88}, "site": "cell 2, site 92 (In2Zn), an O that was chosen at random, apart from its cell's others", "charges": [{"charge": "+1", "start": {"vacant_O_site_in_the_perfect_film": {"its_metals_(and_how_many_O_each_has)": "Zn at 1.99 Å (4 O), In at 2.03 Å (4 O), In at 2.05 Å (6 O)", "Bader_charge_e": -1.27, "electron's_potential_energy_over_the_mean_at_O_eV": 0.47}, "hydrogen_is": "H on metal", "hydrogen": [{"nearest_O_Å": 2.673, "its_metals": "In at 1.83 Å (3 O), In at 1.97 Å (5 O)", "Bader_charge_e": -0.43}]}, "search": "63 relaxations at neighbouring places, 22 NEBs and 28 saddles", "hops": [{"hop": "from H on metal to a hydroxyl", "saddles_on_the_way": 1, "H_moves_Å": [3.25], "film's_change": {"furthest_move": "O by 0.64 Å", "move_over_0.5_Å": "1 O and 1 Zn", "bonds_broken": "1 Zn–O"}, "saddle": {"its_unstable_mode_moves_most": "H", "hydrogen": [{"nearest_O_Å": 1.448, "next_O_Å": 2.84, "between_those_O_Å": 3.24, "nearest_O's_metals": "Ga at 1.87 Å (4 O), Zn at 2.17 Å (4 O), In at 2.26 Å (5 O)", "its_metals": "In at 1.91 Å (3 O)", "Bader_charge_e": -0.06}], "atoms_within_3.5_Å_of_the_moving_H_xyz": "H 0.00 0.00 0.00; O 0.59 1.06 -0.78; In -0.24 -1.79 -0.62; Zn -0.28 2.14 0.88; In -1.21 -0.50 2.30; Ga 2.31 1.40 -0.15; O 1.84 -1.92 -1.00; O 0.02 1.47 2.69; O 3.05 0.05 0.98; O -1.23 -1.82 -2.40; O -2.60 -1.63 1.10; O -1.88 2.69 -0.02; O 1.61 2.95 0.73; In 0.09 2.08 -2.74; Ga 2.91 -1.81 0.46", "imaginary_wavenumber_cm⁻¹": 1236}, "end": {"hydrogen_is": "a hydroxyl", "hydrogen": [{"nearest_O_Å": 0.973, "next_O_Å": 2.15, "between_those_O_Å": 2.85, "nearest_O's_metals": "Ga at 1.88 Å (4 O), In at 2.25 Å (5 O)", "Bader_charge_e": 0.61}], "trapped_electrons": {"of_the_highest_filled_level": "In with 3 O has 23% (and gains 0.65 e), In with 4 O has 16% (and gains 0.47 e)", "closest_of_those_metals": "In–In at 2.94 Å, against 3.76 in the perfect film"}}, "end_over_the_start_eV": {"r²SCAN": -0.39, "HSE06": -0.47, "DD-PBE0": -0.46, "HISS": -0.42, "HSE06, relaxed": -0.47}, "barrier_eV": {"r²SCAN": 1.01, "HSE06": 1.04, "DD-PBE0": 1.08, "HISS": 1.23, "HSE06, relaxed": 1.05}, "barrier's_range_across_methods": {"eV": 0.22, "percent_of_their_mean": 20}, "zero-point_change_eV": -0.07, "rates": {"100 °C": {"prefactor_THz": 200.0, "log10_of_the_rate_per_second": {"r²SCAN": 0.7, "HSE06": 0.2, "DD-PBE0": -0.3, "HISS": -2.3, "HSE06, relaxed": 0.2}, "range_in_decades": 3.0, "H's_rate_over_D's": 3.7}, "250 °C": {"prefactor_THz": 70.0, "log10_of_the_rate_per_second": {"r²SCAN": 4.1, "HSE06": 3.8, "DD-PBE0": 3.5, "HISS": 2.0, "HSE06, relaxed": 3.8}, "range_in_decades": 2.1, "H's_rate_over_D's": 2.2}, "400 °C": {"prefactor_THz": 48.0, "log10_of_the_rate_per_second": {"r²SCAN": 6.1, "HSE06": 5.9, "DD-PBE0": 5.6, "HISS": 4.5, "HSE06, relaxed": 5.9}, "range_in_decades": 1.6, "H's_rate_over_D's": 1.8}}}, {"hop": "from H on metal to a hydroxyl", "saddles_on_the_way": 1, "H_moves_Å": [2.69], "film's_change": {"furthest_move": "In by 0.72 Å", "move_over_0.5_Å": "1 In", "bonds_broken": "1 In–O"}, "saddle": {"its_unstable_mode_moves_most": "H", "hydrogen": [{"nearest_O_Å": 1.565, "its_metals": "In at 1.88 Å (3 O), In at 2.45 Å (5 O)", "Bader_charge_e": -0.09}], "atoms_within_3.5_Å_of_the_moving_H_xyz": "H 0.00 0.00 0.00; O -0.56 -1.42 -0.34; In 0.46 1.15 -1.41; In -0.82 1.52 1.73; Ga -2.02 -1.27 0.77; O -2.41 0.52 0.70; O 2.42 0.51 -1.65; O -0.63 0.55 -3.01; O -1.63 -1.28 2.58; O 0.74 1.06 3.05; O 3.11 -0.65 1.28; In 0.06 -3.27 -1.07; Ga 3.41 0.42 -0.14; Zn 1.90 -0.38 2.90", "imaginary_wavenumber_cm⁻¹": 1158}, "end": {"hydrogen_is": "a hydroxyl", "hydrogen": [{"nearest_O_Å": 0.968, "next_O_Å": 2.56, "between_those_O_Å": 2.95, "nearest_O's_metals": "Ga at 1.93 Å (4 O), In at 2.14 Å (5 O)", "Bader_charge_e": 0.58}], "trapped_electrons": {"of_the_highest_filled_level": "In with 3 O has 23% (and gains 0.66 e), In with 5 O has 15% (and gains 0.45 e)", "closest_of_those_metals": "In–In at 3.00 Å, against 3.76 in the perfect film"}}, "end_over_the_start_eV": {"r²SCAN": -0.45, "HSE06": -0.55, "DD-PBE0": -0.55, "HISS": -0.51, "HSE06, relaxed": -0.55}, "barrier_eV": {"r²SCAN": 1.11, "HSE06": 1.13, "DD-PBE0": 1.16, "HISS": 1.28, "HSE06, relaxed": 1.13}, "barrier's_range_across_methods": {"eV": 0.17, "percent_of_their_mean": 15}, "zero-point_change_eV": -0.05, "rates": {"100 °C": {"prefactor_THz": 130.0, "log10_of_the_rate_per_second": {"r²SCAN": -0.9, "HSE06": -1.1, "DD-PBE0": -1.5, "HISS": -3.2, "HSE06, relaxed": -1.1}, "range_in_decades": 2.3, "H's_rate_over_D's": 3.1}, "250 °C": {"prefactor_THz": 59.0, "log10_of_the_rate_per_second": {"r²SCAN": 3.1, "HSE06": 2.9, "DD-PBE0": 2.6, "HISS": 1.4, "HSE06, relaxed": 2.9}, "range_in_decades": 1.7, "H's_rate_over_D's": 2.0}, "400 °C": {"prefactor_THz": 44.0, "log10_of_the_rate_per_second": {"r²SCAN": 5.3, "HSE06": 5.2, "DD-PBE0": 5.0, "HISS": 4.0, "HSE06, relaxed": 5.2}, "range_in_decades": 1.3, "H's_rate_over_D's": 1.7}}}, {"hop": "H moves among the metals", "saddles_on_the_way": 1, "H_moves_Å": [3.94], "film's_change": {"furthest_move": "In by 1.21 Å", "move_over_0.5_Å": "1 In and 1 O"}, "saddle": {"its_unstable_mode_moves_most": "H", "hydrogen": [{"nearest_O_Å": 2.381, "its_metals": "In at 1.74 Å (3 O)", "Bader_charge_e": -0.33}], "atoms_within_3.5_Å_of_the_moving_H_xyz": "H 0.00 0.00 0.00; In -0.87 0.76 -1.30; Ga 1.85 1.32 0.26; O 1.64 0.24 1.71; O -2.32 -0.77 -0.32; O 1.03 1.84 -1.30; O 0.32 -2.71 0.33; Zn 1.02 -1.94 1.91; In -1.50 -2.63 -0.60; Zn 0.40 0.44 3.29", "imaginary_wavenumber_cm⁻¹": 294}, "end": {"hydrogen_is": "H on metal", "hydrogen": [{"nearest_O_Å": 2.386, "its_metals": "In at 1.75 Å (3 O), Ga at 2.11 Å (4 O)", "Bader_charge_e": -0.4}]}, "end_over_the_start_eV": {"r²SCAN": 1.3, "HSE06": 1.27, "DD-PBE0": 1.27, "HISS": 1.35, "HSE06, relaxed": 1.26}, "barrier_eV": {"r²SCAN": 1.78, "HSE06": 1.79, "DD-PBE0": 1.81, "HISS": 1.95, "HSE06, relaxed": 1.78}, "barrier's_range_across_methods": {"eV": 0.17, "percent_of_their_mean": 10}, "zero-point_change_eV": -0.03, "rates": {"100 °C": {"prefactor_THz": 47.0, "log10_of_the_rate_per_second": {"r²SCAN": -10.3, "HSE06": -10.5, "DD-PBE0": -10.8, "HISS": -12.7, "HSE06, relaxed": -10.3}, "range_in_decades": 2.4, "H's_rate_over_D's": 1.3}, "250 °C": {"prefactor_THz": 44.0, "log10_of_the_rate_per_second": {"r²SCAN": -3.5, "HSE06": -3.6, "DD-PBE0": -3.8, "HISS": -5.1, "HSE06, relaxed": -3.5}, "range_in_decades": 1.7, "H's_rate_over_D's": 1.3}, "400 °C": {"prefactor_THz": 44.0, "log10_of_the_rate_per_second": {"r²SCAN": 0.3, "HSE06": 0.3, "DD-PBE0": 0.1, "HISS": -1.0, "HSE06, relaxed": 0.3}, "range_in_decades": 1.3, "H's_rate_over_D's": 1.3}}}]}], "note_on_the_runs": "A run of rough relaxations has up to four, with the time of all and the steps of the longest.", "run_times": ["rough r²SCAN relaxations of a search, in our DFT code, 23 runs (168 atoms): 296 to 564 s each on 8 vCPUs (AMD EPYC).", "rough r²SCAN bands, with their saddles and descents, in our DFT code, 22 runs (168 atoms): 87 to 2,121 s each on 8 vCPUs (AMD EPYC, Intel Xeon).", "r²SCAN saddle search and single point, in our DFT code, 3 runs (168 atoms): 219 to 302 s each on 8 vCPUs (AMD EPYC).", "single points in HSE06, DD-PBE0, HISS, with the search for lower states, in our DFT code, 5 runs (168 atoms): 38 to 81 s each on one H200.", "HSE06 saddle search and single point, in our DFT code, 3 runs (168 atoms): 29 to 34 s each on one H200.", "r²SCAN relaxation and single point, in our DFT code, 3 runs (168 atoms): 197 to 270 s each on 8 vCPUs (AMD EPYC).", "HSE06 relaxation and single point, in our DFT code, 3 runs (168 atoms): 23 to 29 s each on one H200.", "the whole cell's rough r²SCAN force constants, by finite differences, in our DFT code, 4 runs (168 atoms): 182 to 224 s each on one H200.", "single points in HSE06, DD-PBE0, HISS, with the search for lower states, in our DFT code (168 atoms): 43 s on one H100."]}